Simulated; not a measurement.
{"formula": "RaUSi2O8", "space_group": "Cmcm", "property": "Bader charges", "method": {"name": "r²SCAN, with Bader's analysis of the density", "program": "our DFT code", "known_error": "In our tests on over 100 crystals, our DFT code's and VASP's mean charges of an element differed by 0.01 e in the median, and by about 0.3 e at most, in perchlorates, where our DFT code's match a calculation with all the electrons."}, "notes": ["Sites are numbered by element in the order of the structure's list, and are given only where an element's atoms differ by 0.05 e or more.", "A Bader charge is not an oxidation state: in a salt it's usually smaller, and in an alloy it also counts how the atoms share the space.", "Our own script averages the atoms' charges, and gives any maximum of the density on a bond between two like atoms of a non-metal or metalloid to those atoms.", "The values leave out spin–orbit coupling.", "The remaining notes are on the crystal's structure and ground state.", "Nearly all the compounds of Ra from which the hull is built are copies of like elements' compounds, so a missing competing phase is likelier than usual.", "Where empty 5f levels set the gap, that in r²SCAN can be far narrower than a hybrid functional's, and we haven't tested it against measurement.", "With spin–orbit coupling a gap in r²SCAN is usually too narrow, so it needn't be nearer the real one than the gap without."], "values": {"mean_charges_e": {"Ra": 1.74, "U": 3.07, "Si": 3.35, "O": -1.44}, "charges_of_unlike_sites_e": {"O1": -1.7, "O2": -0.96, "O3": -1.02, "O4": -1.7, "O5": -1.53}, "mean_basin_volumes_Å3": {"Ra": 28.9, "U": 15.0, "Si": 2.7, "O": 16.7}}, "structure": {"cell": {"a": 5.742, "b": 16.644, "c": 7.647}, "sites": [["Ra", "4c", 0, 0.2877, 0.25], ["U", "4c", 0, 0.6201, 0.25], ["Si", "8f", 0, 0.0945, 0.5403], ["O", "4a", 0, 0, 0], ["O", "4c", 0, 0.5117, 0.25], ["O", "4c", 0, 0.7303, 0.25], ["O", "4c", 0, 0.8931, 0.25], ["O", "16h", 0.229, 0.1382, 0.0385]], "relaxed_in": "r²SCAN", "starting_structure": "a guess, made by putting other elements into another crystal's structure, with its cell estimated from like compounds, by learned potentials and a fit to DFT's volumes"}, "ground_state": {"method": "r²SCAN", "program": "our DFT code", "energy_above_hull_meV_per_atom": 0, "magnetic_order": "none"}, "run_times": {"this_property": ["Our DFT code, r²SCAN single point with Bader charges (24 atoms, 120 k-points): 14 s on 16 vCPUs (AMD EPYC)."]}}